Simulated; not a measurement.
{"formula": "CaGdAl3O7", "space_group": "P2_1", "property": "Bader charges", "method": {"name": "r²SCAN, with Bader's analysis of the density", "program": "our DFT code", "known_error": "In our tests on over 100 crystals, our DFT code's and VASP's mean charges of an element differed by 0.01 e in the median, and by about 0.3 e at most, in perchlorates, where our DFT code's match a calculation with all the electrons."}, "notes": ["Sites are numbered by element in the order of the structure's list, and are given only where an element's atoms differ by 0.05 e or more.", "A Bader charge is not an oxidation state: in a salt it's usually smaller, and in an alloy it also counts how the atoms share the space.", "Our own script averages the atoms' charges, and gives any maximum of the density on a bond between two like atoms of a non-metal or metalloid to those atoms.", "The remaining notes are on the crystal's structure and ground state.", "The gap in r²SCAN is typically 20 to 30% too narrow, by our tests.", "r²SCAN can choose the wrong magnetic order, or give one to a crystal that really has none."], "caution": "The crystal's structure or ground state is in some doubt; see the notes after the results.", "values": {"mean_charges_e": {"Ca": 1.64, "Gd": 2.23, "Al": 2.55, "O": -1.65}, "charges_of_unlike_sites_e": {"O1": -1.6, "O2": -1.58, "O3": -1.66, "O4": -1.68, "O5": -1.66, "O6": -1.67, "O7": -1.69}, "mean_basin_volumes_Å3": {"Ca": 12.7, "Gd": 14.7, "Al": 3.4, "O": 16.1}}, "structure": {"cell": {"a": 5.071, "b": 7.703, "c": 7.719, "beta": 89.57}, "sites": [["Ca", "2a", 0.0223, 0, 0.4199], ["Gd", "2a", 0.0056, 0.6815, 0.0943], ["Al", "2a", 0.4553, 0.4851, 0.8943], ["Al", "2a", 0.4626, 0.1971, 0.607], ["Al", "2a", 0.4981, 0.3401, 0.2416], ["O", "2a", 0.1971, 0.698, 0.3761], ["O", "2a", 0.2036, 0.9814, 0.0981], ["O", "2a", 0.2806, 0.4202, 0.0839], ["O", "2a", 0.3017, 0.007, 0.679], ["O", "2a", 0.3041, 0.6869, 0.8645], ["O", "2a", 0.3102, 0.3511, 0.741], ["O", "2a", 0.3222, 0.2354, 0.4053]], "relaxed_in": "r²SCAN", "starting_structure": "a guess, made by putting other elements into another crystal's structure, and relaxing or resizing it with learned potentials"}, "ground_state": {"method": "r²SCAN", "program": "our DFT code", "energy_above_hull_meV_per_atom": 17, "magnetic_order": "ferromagnetic", "kind_of_order_is_decided_in_this_method": false}, "notes_on_the_results": {"notes": ["The remaining notes are on the crystal's structure and ground state.", "The magnetic order is undecided, since the lowest states are too close to rank with confidence.", "The gap depends on the order: in r²SCAN and on the same k-points, another state, with opposed spins and no net moment, has a gap that is 0.08 eV wider."]}, "run_times": {"this_property": ["Our DFT code, r²SCAN single point with Bader charges (24 atoms, 128 k-points, spin-polarised): 1.8 min on 16 vCPUs (Intel Xeon)."]}}